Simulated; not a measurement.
{"formula": "La4NiSn3", "space_group": "Pmm2", "property": "plasma frequency and Fermi velocity", "method": {"name": "r²SCAN", "program": "The DFT code and BoltzTraP2 26.3.1", "known_error": "In our tests on 28 metals, its plasma frequencies missed the measured ones by 13% in the median and were mostly too high, most of all in the magnets Fe and FeSn, at 1.7 and 2.6 times the measured."}, "notes": ["BoltzTraP2 interpolated the bands from 1005 irreducible k-points. The sums over the Fermi surface are at 300 K, without spin–orbit coupling. The plasma frequency is Drude's, unscreened. All electrons are taken to have one mean free path λ, which isn't calculated. Correlations that make electrons heavier are left out.", "These are the figures of the magnetic order that is given, and can change much with that order."], "caution": "The crystal's structure or ground state is in some doubt; see the notes after the results.", "structure": {"cell": {"a": 4.526, "b": 4.626, "c": 11.571}, "sites": [["La", "1a", 0, 0, 0], ["La", "1b", 0, 0.5, 0.4576], ["La", "1c", 0.5, 0, 0.6957], ["La", "1d", 0.5, 0.5, 0.2044], ["Ni", "1a", 0, 0, 0.2732], ["Sn", "1b", 0, 0.5, 0.7512], ["Sn", "1c", 0.5, 0, 0.4041], ["Sn", "1d", 0.5, 0.5, 0.9249]], "relaxed_in": "r²SCAN", "starting_structure": "a guess, made by putting other elements into a known structure and scaling its cell"}, "values": {"plasma_frequency_eV": 2.02, "rms_fermi_velocity_1e5_m_per_s": 2.51, "resistivity_times_mean_free_path_1e-16_ohm_m2": 32.6, "lowest_plasma_frequency_eV": 1.35, "highest_plasma_frequency_eV": 2.78, "resistivity_times_mean_free_path_along_best_axis_1e-16_ohm_m2": 18.1, "resistivity_times_mean_free_path_along_worst_axis_1e-16_ohm_m2": 65.4, "spin_polarisation_of_current_percent": 12}, "ground_state": {"method": "r²SCAN", "program": "dft", "energy_above_hull_meV_per_atom": 135, "magnetic_order": "ferrimagnetic", "kind_of_order_is_decided_in_this_method": false}, "notes_on_the_results": {"notes": ["The plasma frequency is 2.78 eV along a, 1.64 along b and 1.35 along c, with a root mean square of 2.02.", "The resistivity times λ is 18.1 × 10⁻¹⁶ Ω m² along a, 46.4 along b and 65.4 along c, with a harmonic mean of 32.6.", "The mean plasma frequency is 1.51 eV for the spin of the positive moments and 1.34 eV for the spin of the negative moments, which add in squares. In these sums the two spins have 0.42 and 0.33 states per eV and atom, with root-mean-square velocities of 2.51 and 2.52 × 10⁵ m/s. With one relaxation time, the current's spin polarisation is 12%, in favour of the spin of the positive moments.", "The remaining notes are on the crystal's structure and ground state.", "The crystal's relaxation moved far from the starting structure.", "The magnetic order is undecided, since the lowest states are too close to rank with confidence. DFT often gives a metal weak moments that the real one lacks, so this one's may not be real."]}, "run_times": {"this_property": ["r²SCAN single point with band energies, 7 runs (8 atoms, 384 k-points, spin-polarised): from 85 s (bands at 158 k-points) to 4.3 min (bands at 1,005 k-points) on 16 vCPUs (Intel Xeon), summing to 18 min.", "BoltzTraP2, band interpolation and Boltzmann transport, 4 runs (8 atoms): from 4 s (15 bands, 64 irreducible k-points) to 8 s (16 bands, 1,005 irreducible k-points) on 4 vCPUs (AMD EPYC), summing to 21 s.", "Together these used 4.9 vCPU-hours."]}}